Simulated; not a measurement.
{"material": "F-43m ZnTe(110) on P4₂/mnm MgF₂(110)", "family": "junctions of semiconductors and insulators", "design": {"substrate": "MgF2", "film": "ZnTe", "fit": 1}, "method": "One abrupt interface between two stoichiometric slabs in vacuum, at 0 K, with the film strained to the substrate. Indices are on the axes of each space group's standard setting. Each crystal was relaxed beforehand in r²SCAN+rVV10 in VASP. The learned potential PET-MAD ranked its faces and endings, and with D3 chose the arrangement, and but for magnetic metals and some other magnets set the film's thinning and inner displacements and each slab's far face, which DFT holds as they are. r²SCAN+rVV10 in our DFT code (PAW, 480 eV, dipole correction) relaxed up to 6 Å on each side of the interface, and the same atoms of each slab alone, for up to three pairs of endings. The values are those of the pair with the highest work of separation less the cost of its two cuts, which is the potential's less what the bare slabs gain in DFT. Band edges are those of the unstrained bulk crystals in HSE06, plus any spin–orbit shift from r²SCAN in VASP, lined up by the atoms' potentials in each slab's middle, and followed to the interface along any field there.", "check_against_measurements": {"summary": "The valence offsets were compared with published measurements on 103 pairs, whatever face was measured, and the conduction offsets on 40, many of them derived from measured gaps. They were 0.91 and 0.93 eV off (root mean square). Half of the valence offsets were within 0.38 eV, but 19 missed by over 1 eV, and the worst by 3.9 eV. Sorted afterwards, those with a face that is said to be made neutral by a partly filled plane, or with a warning of a field, did no better than predicting no change, and those with a gap of over 6 eV were about 1.2 eV off. The work and the dipole are unchecked. About a fifth of the library was added after this comparison: most of its magnets, ordered alloys and semimetals, every crystal of over 24 atoms, and those with Pr, Nd or a noble gas.", "properties": {"valence offset": {"bar": "missed, with a mean error in a change of 0.92 eV, against a bar of 0.35 and 1.76 for predicting no change", "least_change_taken_as_resolved": "0.95 eV"}, "conduction offset": {"bar": "missed, with a mean error in a change of 0.70 eV, against a bar of 0.35 and 1.42 for predicting no change", "least_change_taken_as_resolved": "0.95 eV"}}}, "known_limit": "Our DFT code often warns that a k-mesh, which is shifted off Γ, lacks the crystal's symmetry. For 107 bulk crystals with that warning, the HSE06 gaps were within 0.1 eV of VASP's. Its effect on the slabs is untested.", "warnings": ["Nothing tests how far the two crystals would react in time, or whether this interface could be grown. Other faces, endings or oxygen contents can give very different values."], "substrate": {"formula": "MgF2", "space_group": "P4_2/mnm", "lattice_lengths_A": [4.586, 4.586, 3.027], "face": "(110)", "cells_in_the_ending": 1, "outer_planes_before_relaxing": "F, Mg₂F₂ at 1.3 Å, F at 2.6 Å", "on_the_relaxed_bare_face": "each element's outermost atom lies at a depth of 0.0 Å for F and 1.1 Å for Mg", "hse06_gap_eV": 9.63, "r2scan_rvv10_gap_without_spin_orbit_coupling_eV": 8.14, "spin_orbit_coupling_included": false, "bare_ionisation_energy_eV": 11.37, "bare_electron_affinity_eV": 1.74}, "film": {"formula": "ZnTe", "space_group": "F-43m", "lattice_lengths_A": [6.085, 6.085, 6.085], "face": "(110)", "cells_in_the_ending": 1, "outer_planes_before_relaxing": "ZnTe, ZnTe at 2.2 Å", "on_the_relaxed_bare_face": "each element's outermost atom lies at a depth of 0.0 Å for Te and 0.7 Å for Zn", "note": "The lattice lengths are the unstrained crystal's, and the bare levels the strained film's.", "hse06_gap_eV": 2.03, "r2scan_rvv10_gap_without_spin_orbit_coupling_eV": 1.83, "spin_orbit_coupling_included": true, "bare_ionisation_energy_eV": 5.37, "bare_electron_affinity_eV": 3.33}, "fit": "3 cells of ZnTe(110) on 4 of MgF₂(110), with [001] along [001], in 78.5 Å² and 198 atoms; the film is strained by +0.5% and −0.5% in the plane and +0.2% along its normal", "values": {"valence_offset_eV": 6.24, "conduction_offset_eV": -1.36, "work_of_separation_J_per_m2": 0.21, "shortest_distance_across_A": 2.29, "interface_dipole_eV": 0.23, "alignment": "straddling (type I), with the lower conduction edge in ZnTe and the higher valence edge in ZnTe"}, "standard_errors": {}, "definitions": {"valence_offset_eV": "The film's valence edge less the substrate's.", "conduction_offset_eV": "The film's conduction edge less the substrate's.", "work_of_separation_J_per_m2": "The energy to part the interface into two relaxed slabs, with the film still strained.", "shortest_distance_across_A": "The shortest distance between an atom of the substrate and one of the film.", "interface_dipole_eV": "How far joining raises the film's levels against the substrate's, from where a common vacuum level puts them."}, "search": ["the learned potential PET-MAD, with D3's dispersion, relaxed 32 placings, and has a work of separation of 0.23 J/m² for this one", "MgF₂ ends, before relaxing and in one cell of its face, in F, Mg₂F₂ at 1.3 Å, F at 2.6 Å", "ZnTe ends, before relaxing and in one cell of its face, in ZnTe, ZnTe at 2.2 Å"], "other_endings": [], "bonding": "shortest distance across 2.29 Å (Zn–F, the film's atom first); contacts within 1.17 times their covalent radii and 0.7 Å of both atoms' shortest: Te–Mg 1.3 per nm² at 3.25 Å", "structure": {"cell_A": [[6.053, 0.0, 0.0], [0.0, 12.972, 0.0], [0.0, 0.0, 51.84]], "symbols": "F Mg Mg F F F F Mg Mg F F F F Mg Mg F F F F Mg Mg F F F F Mg Mg F F F F Mg Mg F F F F Mg Mg F F F F Mg Mg F F F F Mg Mg F F F F Mg Mg F F F F Mg Mg F F F F Mg Mg F F F F Mg Mg F F F F Mg Mg F F F F Mg Mg F F F F Mg Mg F F F F Mg Mg F F F F Mg Mg F F F F Mg Mg F F F F Mg Mg F F F F Mg Mg F F F F Mg Mg F F F F Mg Mg F F F F Mg Mg F F F Zn Te Zn Te Zn Te Zn Te Zn Te Zn Te Zn Te Zn Te Zn Te Zn Te Zn Te Zn Te Zn Te Zn Te Zn Te Zn Te Zn Te Zn Te Zn Te Zn Te Zn Te Zn Te Zn Te Zn Te Zn Te Zn Te Zn Te", "substrate_atoms": 144, "positions_from_the_learned_potential_A": [[6.05, 0.01, 6.74], [0.0, 3.24, 8.14], [1.51, 0.0, 7.89], [1.52, 2.02, 7.94], [1.52, 4.47, 7.92], [6.05, 12.97, 9.29], [6.05, 3.25, 10.05], [0.0, 0.0, 11.27], [1.51, 3.24, 11.35], [1.51, 5.2, 11.3], [1.51, 1.29, 11.3], [0.0, 3.24, 12.6], [0.0, 0.0, 13.28], [0.0, 3.24, 14.56], [1.51, 0.0, 14.56], [1.51, 1.96, 14.56], [1.51, 4.52, 14.56], [0.0, 0.0, 15.84], [0.0, 3.24, 16.52], [0.0, 0.0, 17.8], [1.51, 3.24, 17.8], [1.51, 5.21, 17.8], [1.51, 1.28, 17.8], [0.0, 3.24, 19.08], [0.0, 0.0, 19.77], [6.05, 3.25, 21.06], [1.5, 12.97, 21.02], [1.51, 1.97, 21.09], [1.52, 4.54, 21.07], [6.04, 12.97, 22.33], [6.03, 3.34, 23.03], [0.02, 12.97, 24.3], [1.49, 3.21, 24.36], [1.54, 5.24, 24.46], [1.55, 1.25, 24.2], [6.05, 2.98, 25.52], [6.05, 6.49, 6.74], [0.0, 9.73, 8.14], [1.51, 6.49, 7.89], [1.52, 8.5, 7.94], [1.52, 10.96, 7.92], [6.05, 6.48, 9.29], [6.05, 9.73, 10.05], [0.0, 6.49, 11.27], [1.51, 9.73, 11.35], [1.51, 11.69, 11.3], [1.51, 7.77, 11.3], [0.0, 9.73, 12.6], [0.0, 6.49, 13.28], [0.0, 9.73, 14.56], [1.51, 6.49, 14.56], [1.51, 8.45, 14.56], [1.51, 11.01, 14.56], [0.0, 6.49, 15.84], [0.0, 9.73, 16.52], [0.0, 6.49, 17.8], [1.51, 9.73, 17.8], [1.51, 11.69, 17.8], [1.51, 7.77, 17.8], [0.0, 9.73, 19.08], [0.0, 6.49, 19.77], [6.05, 9.72, 21.06], [1.51, 6.49, 21.03], [1.52, 8.43, 21.08], [1.51, 11.0, 21.09], [6.04, 6.49, 22.38], [6.03, 9.64, 23.03], [0.01, 6.49, 24.32], [1.5, 9.76, 24.36], [1.55, 11.72, 24.2], [1.54, 7.74, 24.45], [6.05, 9.99, 25.52], [3.02, 0.01, 6.74], [3.03, 3.24, 8.14], [4.54, 0.0, 7.89], [4.54, 2.02, 7.94], [4.54, 4.47, 7.92], [3.02, 12.97, 9.29], [3.03, 3.25, 10.05], [3.03, 0.0, 11.27], [4.54, 3.24, 11.35], [4.54, 5.2, 11.3], [4.54, 1.29, 11.3], [3.03, 3.24, 12.6], [3.03, 0.0, 13.28], [3.03, 3.24, 14.56], [4.54, 0.0, 14.56], [4.54, 1.96, 14.56], [4.54, 4.52, 14.56], [3.03, 0.0, 15.84], [3.03, 3.24, 16.52], [3.03, 0.0, 17.8], [4.54, 3.24, 17.8], [4.54, 5.21, 17.8], [4.54, 1.28, 17.8], [3.03, 3.24, 19.08], [3.03, 0.0, 19.77], [3.03, 3.25, 21.07], [4.55, 12.97, 21.01], [4.54, 1.97, 21.08], [4.53, 4.54, 21.05], [3.04, 12.97, 22.26], [3.04, 3.32, 23.09], [3.03, 12.97, 24.14], [4.53, 3.2, 24.42], [4.53, 5.24, 24.56], [4.51, 1.22, 24.33], [3.0, 2.99, 25.67], [3.02, 6.49, 6.74], [3.03, 9.73, 8.14], [4.54, 6.49, 7.89], [4.54, 8.5, 7.94], [4.54, 10.96, 7.92], [3.02, 6.48, 9.29], [3.03, 9.73, 10.05], [3.03, 6.49, 11.27], [4.54, 9.73, 11.35], [4.54, 11.69, 11.3], [4.54, 7.77, 11.3], [3.03, 9.73, 12.6], [3.03, 6.49, 13.28], [3.03, 9.73, 14.56], [4.54, 6.49, 14.56], [4.54, 8.45, 14.56], [4.54, 11.01, 14.56], [3.03, 6.49, 15.84], [3.03, 9.73, 16.52], [3.03, 6.49, 17.8], [4.54, 9.73, 17.8], [4.54, 11.69, 17.8], [4.54, 7.77, 17.8], [3.03, 9.73, 19.08], [3.03, 6.49, 19.77], [3.03, 9.72, 21.07], [4.54, 6.49, 21.01], [4.53, 8.43, 21.06], [4.54, 11.0, 21.08], [3.04, 6.48, 22.34], [3.04, 9.65, 23.08], [3.04, 6.48, 24.23], [4.53, 9.77, 24.42], [4.51, 11.75, 24.34], [4.53, 7.74, 24.56], [3.01, 9.97, 25.68], [2.22, 2.15, 44.38], [1.01, 4.31, 45.1], [5.73, 4.31, 42.84], [4.21, 2.15, 42.73], [2.67, 2.14, 40.58], [1.16, 4.31, 40.63], [5.71, 4.3, 38.46], [4.2, 2.14, 38.46], [2.69, 2.14, 36.3], [1.17, 4.3, 36.3], [5.71, 4.3, 34.14], [4.2, 2.14, 34.14], [2.72, 2.09, 31.93], [1.2, 4.25, 32.04], [5.7, 4.23, 29.92], [4.16, 2.13, 29.69], [2.35, 2.32, 27.72], [1.02, 4.53, 27.77], [2.22, 6.48, 44.38], [1.01, 8.64, 45.1], [5.73, 8.64, 42.84], [4.21, 6.48, 42.73], [2.67, 6.47, 40.58], [1.16, 8.63, 40.63], [5.71, 8.62, 38.46], [4.2, 6.46, 38.46], [2.69, 6.46, 36.3], [1.17, 8.62, 36.3], [5.71, 8.62, 34.14], [4.2, 6.46, 34.14], [2.6, 6.47, 32.08], [1.2, 8.69, 32.04], [5.7, 8.72, 29.91], [4.33, 6.48, 30.13], [2.35, 6.48, 28.62], [1.02, 8.43, 27.76], [2.22, 10.8, 44.38], [1.01, 12.96, 45.1], [5.73, 12.96, 42.84], [4.21, 10.8, 42.73], [2.67, 10.79, 40.58], [1.16, 12.96, 40.63], [5.71, 12.95, 38.46], [4.2, 10.79, 38.46], [2.69, 10.79, 36.3], [1.17, 12.95, 36.3], [5.71, 12.95, 34.14], [4.2, 10.79, 34.14], [2.72, 10.85, 31.93], [1.13, 12.95, 31.91], [5.73, 12.96, 29.64], [4.16, 10.82, 29.69], [2.36, 10.64, 27.71], [1.11, 12.97, 27.36]], "relaxed_positions_A": [[6.05, 0.01, 6.74], [0.0, 3.24, 8.14], [1.51, 0.0, 7.89], [1.52, 2.02, 7.94], [1.52, 4.47, 7.92], [6.05, 12.97, 9.29], [6.05, 3.25, 10.05], [0.0, 0.0, 11.27], [1.51, 3.24, 11.35], [1.51, 5.2, 11.3], [1.51, 1.29, 11.3], [0.0, 3.24, 12.6], [0.0, 0.0, 13.28], [0.0, 3.24, 14.56], [1.51, 0.0, 14.56], [1.51, 1.96, 14.56], [1.51, 4.52, 14.56], [0.0, 0.0, 15.84], [0.0, 3.24, 16.52], [0.0, 0.0, 17.8], [1.51, 3.24, 17.8], [1.51, 5.21, 17.8], [1.51, 1.28, 17.8], [0.0, 3.24, 19.08], [0.0, 0.0, 19.77], [6.05, 3.25, 21.08], [1.5, 12.97, 21.04], [1.51, 1.97, 21.08], [1.51, 4.54, 21.06], [6.03, 12.97, 22.33], [6.03, 3.34, 23.03], [0.01, 12.97, 24.31], [1.5, 3.21, 24.39], [1.53, 5.23, 24.44], [1.54, 1.25, 24.18], [6.04, 2.97, 25.52], [6.05, 6.49, 6.74], [0.0, 9.73, 8.14], [1.51, 6.49, 7.89], [1.52, 8.5, 7.94], [1.52, 10.96, 7.92], [6.05, 6.48, 9.29], [6.05, 9.73, 10.05], [0.0, 6.49, 11.27], [1.51, 9.73, 11.35], [1.51, 11.69, 11.3], [1.51, 7.77, 11.3], [0.0, 9.73, 12.6], [0.0, 6.49, 13.28], [0.0, 9.73, 14.56], [1.51, 6.49, 14.56], [1.51, 8.45, 14.56], [1.51, 11.01, 14.56], [0.0, 6.49, 15.84], [0.0, 9.73, 16.52], [0.0, 6.49, 17.8], [1.51, 9.73, 17.8], [1.51, 11.69, 17.8], [1.51, 7.77, 17.8], [0.0, 9.73, 19.08], [0.0, 6.49, 19.77], [6.05, 9.72, 21.08], [1.51, 6.49, 21.04], [1.51, 8.44, 21.06], [1.51, 11.0, 21.08], [6.04, 6.49, 22.38], [6.03, 9.64, 23.03], [0.0, 6.49, 24.33], [1.5, 9.76, 24.39], [1.53, 11.72, 24.18], [1.53, 7.74, 24.43], [6.04, 10.0, 25.52], [3.02, 0.01, 6.74], [3.03, 3.24, 8.14], [4.54, 0.0, 7.89], [4.54, 2.02, 7.94], [4.54, 4.47, 7.92], [3.02, 12.97, 9.29], [3.03, 3.25, 10.05], [3.03, 0.0, 11.27], [4.54, 3.24, 11.35], [4.54, 5.2, 11.3], [4.54, 1.29, 11.3], [3.03, 3.24, 12.6], [3.03, 0.0, 13.28], [3.03, 3.24, 14.56], [4.54, 0.0, 14.56], [4.54, 1.96, 14.56], [4.54, 4.52, 14.56], [3.03, 0.0, 15.84], [3.03, 3.24, 16.52], [3.03, 0.0, 17.8], [4.54, 3.24, 17.8], [4.54, 5.21, 17.8], [4.54, 1.28, 17.8], [3.03, 3.24, 19.08], [3.03, 0.0, 19.77], [3.03, 3.25, 21.08], [4.55, 12.97, 21.02], [4.54, 1.97, 21.07], [4.53, 4.54, 21.04], [3.04, 12.97, 22.27], [3.03, 3.32, 23.08], [3.02, 12.97, 24.17], [4.53, 3.2, 24.43], [4.52, 5.24, 24.54], [4.51, 1.22, 24.32], [3.01, 3.0, 25.66], [3.02, 6.49, 6.74], [3.03, 9.73, 8.14], [4.54, 6.49, 7.89], [4.54, 8.5, 7.94], [4.54, 10.96, 7.92], [3.02, 6.48, 9.29], [3.03, 9.73, 10.05], [3.03, 6.49, 11.27], [4.54, 9.73, 11.35], [4.54, 11.69, 11.3], [4.54, 7.77, 11.3], [3.03, 9.73, 12.6], [3.03, 6.49, 13.28], [3.03, 9.73, 14.56], [4.54, 6.49, 14.56], [4.54, 8.45, 14.56], [4.54, 11.01, 14.56], [3.03, 6.49, 15.84], [3.03, 9.73, 16.52], [3.03, 6.49, 17.8], [4.54, 9.73, 17.8], [4.54, 11.69, 17.8], [4.54, 7.77, 17.8], [3.03, 9.73, 19.08], [3.03, 6.49, 19.77], [3.03, 9.72, 21.08], [4.54, 6.49, 21.03], [4.53, 8.44, 21.04], [4.54, 11.0, 21.06], [3.04, 6.49, 22.34], [3.03, 9.65, 23.08], [3.03, 6.48, 24.26], [4.53, 9.77, 24.43], [4.51, 11.75, 24.32], [4.52, 7.73, 24.54], [3.01, 9.97, 25.66], [2.24, 2.16, 44.41], [1.03, 4.33, 45.13], [5.75, 4.32, 42.87], [4.23, 2.16, 42.76], [2.7, 2.16, 40.61], [1.18, 4.32, 40.66], [5.74, 4.31, 38.49], [4.22, 2.15, 38.49], [2.71, 2.15, 36.33], [1.2, 4.31, 36.33], [5.74, 4.31, 34.17], [4.22, 2.15, 34.17], [2.75, 2.09, 31.97], [1.23, 4.25, 32.07], [5.73, 4.24, 29.95], [4.19, 2.12, 29.72], [2.38, 2.32, 27.77], [1.03, 4.51, 27.77], [2.24, 6.49, 44.41], [1.03, 8.65, 45.13], [5.75, 8.65, 42.87], [4.23, 6.49, 42.76], [2.7, 6.48, 40.61], [1.18, 8.64, 40.66], [5.74, 8.64, 38.49], [4.22, 6.48, 38.49], [2.71, 6.48, 36.33], [1.2, 8.64, 36.33], [5.74, 8.64, 34.17], [4.22, 6.48, 34.17], [2.62, 6.48, 32.11], [1.23, 8.7, 32.07], [5.73, 8.71, 29.95], [4.35, 6.48, 30.15], [2.37, 6.48, 28.62], [1.03, 8.44, 27.77], [2.24, 10.81, 44.41], [1.03, 12.97, 45.13], [5.75, 12.97, 42.87], [4.23, 10.81, 42.76], [2.7, 10.8, 40.61], [1.18, 12.97, 40.66], [5.74, 12.96, 38.49], [4.22, 10.8, 38.49], [2.71, 10.8, 36.33], [1.2, 12.96, 36.33], [5.74, 12.96, 34.17], [4.22, 10.8, 34.17], [2.75, 10.86, 31.96], [1.15, 12.96, 31.92], [5.78, 12.96, 29.64], [4.19, 10.83, 29.72], [2.38, 10.64, 27.77], [1.15, 12.96, 27.35]], "largest_force_eV_per_A": 0.065}, "run_times": ["structure search with the learned potential PET-MAD and D3 (198 atoms): 238 s on 16 vCPUs (Intel Xeon).", "r²SCAN+rVV10 potentials and edges of a bulk crystal in our DFT code, 2 runs (2 to 6 atoms): 3 to 4 s each on 16 vCPUs (AMD EPYC).", "HSE06 band edges of a bulk crystal in our DFT code, 2 runs (2 to 6 atoms): 5 to 26 s each on 16 vCPUs (Intel Xeon).", "r²SCAN+rVV10 relaxation of a slab in our DFT code, 3 runs (54 to 198 atoms): 58 to 1,200 s each on 16 vCPUs (AMD EPYC).", "r²SCAN+rVV10 single point of a slab in our DFT code, 3 runs (54 to 198 atoms): 27 to 288 s each on 16 vCPUs (AMD EPYC, Intel Xeon)."]}